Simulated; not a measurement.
{"formula": "NiRh2Te4", "space_group": "Fd-3m", "property": "plasma frequency and Fermi velocity", "method": {"name": "r²SCAN", "program": "The DFT code and BoltzTraP2 26.3.1", "known_error": "In our tests on 28 metals, its plasma frequencies missed the measured ones by 13% in the median and were mostly too high, most of all in the magnets Fe and FeSn, at 1.7 and 2.6 times the measured."}, "notes": ["BoltzTraP2 interpolated the bands from 72 irreducible k-points. The sums over the Fermi surface are at 300 K, without spin–orbit coupling. The plasma frequency is Drude's, unscreened. All electrons are taken to have one mean free path λ, which isn't calculated. Correlations that make electrons heavier are left out."], "caution": "The crystal's structure or ground state is in some doubt; see the notes after the results.", "values": {"plasma_frequency_eV": 1.91, "rms_fermi_velocity_1e5_m_per_s": 2.76, "resistivity_times_mean_free_path_1e-16_ohm_m2": 45.8}, "structure": {"origin_choice": 2, "cell": {"a": 10.85}, "sites": [["Ni", "8a", 0.125, 0.125, 0.125], ["Rh", "16d", 0.5, 0.5, 0.5], ["Te", "32e", 0.2555, 0.2555, 0.2555]], "relaxed_in": "r²SCAN", "starting_structure": "a guess, made by putting other elements into another crystal's structure, and relaxing or resizing it with learned potentials"}, "ground_state": {"method": "r²SCAN", "program": "dft", "energy_above_hull_meV_per_atom": 0, "magnetic_order": "none"}, "notes_on_the_results": {"notes": ["On their own k-mesh, these sums have 0.42 states per eV and atom at the Fermi level.", "The remaining notes are on the crystal's structure and ground state.", "Learned potentials relaxed some other structures of this formula and put them higher, and DFT didn't calculate them, so one may still be lower."]}, "run_times": {"this_property": ["r²SCAN single point with band energies, 2 runs (14 atoms, 5×5×5 k-mesh): 16 s (bands at 16 k-points) and 23 s (bands at 35 k-points) on 4 vCPUs (AMD EPYC).", "r²SCAN single point with band energies, 3 runs (14 atoms, 5×5×5 k-mesh): from 11 s (bands at 72 k-points) to 36 s (bands at 320 k-points) on 16 vCPUs (AMD EPYC), summing to 74 s.", "BoltzTraP2, band interpolation and Boltzmann transport, 3 runs (14 atoms): from 2 s (6 bands, 72 irreducible k-points) to 3 s (5 bands, 35 irreducible k-points) on 4 vCPUs (AMD EPYC), summing to 8 s.", "Together these used 23 vCPU-minutes."]}}